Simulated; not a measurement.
{"material": "Pm-3m YB₆(110) on R-3m CaGa₂As₂(11-20)", "family": "metals on semiconductors and insulators", "design": {"substrate": "CaGa2As2", "film": "YB6", "fit": 1}, "method": "One abrupt interface between two stoichiometric slabs in vacuum, at 0 K, with the film strained to the substrate. Indices are on the axes of each space group's standard setting. Each crystal was relaxed beforehand in r²SCAN+rVV10 in VASP. The learned potential PET-MAD ranked its faces and endings, and with D3 chose the arrangement, and but for magnetic metals and some other magnets set the film's thinning and inner displacements and each slab's far face, which DFT holds as they are. r²SCAN+rVV10 in our DFT code (PAW, 480 eV, dipole correction) relaxed up to 6 Å on each side of the interface, and the same atoms of each slab alone, for up to three pairs of endings. The values are those of the pair with the highest work of separation less the cost of its two cuts, which is the potential's less what the bare slabs gain in DFT. Band edges are those of the unstrained bulk crystals in HSE06, plus any spin–orbit shift from r²SCAN in VASP, lined up by the atoms' potentials in each slab's middle, and followed to the interface along any field there.", "check_against_measurements": {"summary": "The barriers were compared with published measurements on 249 pairs, whatever face was measured and with a pair's two barriers related by its measured gap, and were 0.45 eV off for electrons and 0.53 for holes (root mean square), with the largest misses on wide gaps. Their differences between two substrates under one metal beat predicting none, though for electrons only narrowly without the gaps of over 5 eV, but those between two metals on one substrate didn't: they were 0.44 eV off against 0.38, though 70% of those measured at 0.2 eV or more had the right sign. The works were compared with those of 62 pairs, mostly from liquid drops on ceramics or glass and then raised by 28% (the median by which the solid metals' calculated surface energies exceed their liquids' measured surface tensions), and were 0.76 J/m² too high on average, most of all on nitrides, SiC and diamond, and their differences were worse than predicting none (1.04 against 0.54 J/m²). The dipole is unchecked. Where two metals' barriers were calculated to differ by 0.65 eV or more, the measured difference was typically a third of that, so a ranking of metals is the calculation's, and may not hold in real contacts. The 25 electron barriers that were calculated at 0.6 eV or less, with 1.5 eV or more for holes, were 0.5 eV too low on average. About a fifth of the library was added after this comparison: most of its magnets, ordered alloys and semimetals, every crystal of over 24 atoms, and those with Pr, Nd or a noble gas. Eleven electron barriers with those metals, seven of them Cr's, were then 0.77 eV off, or 0.43 without Cr on BN, which was 2.2 eV too low. Three more were stopped unfinished.", "properties": {"electron barrier": {"bar": "missed, with an error in a change of substrate of 0.63 eV, against a bar of 0.40 and 1.31 for predicting no change", "least_change_taken_as_resolved": "0.65 eV"}, "hole barrier": {"bar": "missed, with an error in a change of substrate of 0.80 eV, against a bar of 0.40 and 1.71 for predicting no change", "least_change_taken_as_resolved": "0.8 eV"}}, "failed": {"a barrier's change between two metals on one substrate": "an error of 0.44 eV, against a bar of 0.40 and 0.38 for predicting no change", "work of separation": "an error in a change of 1.04 J/m², against a bar of 0.45 and 0.54 for predicting no change"}}, "known_limit": "Against measurements of liquid metals on crystals with a gap, this method's works of separation did worse than predicting no change. They are those of ideal, clean faces, and can be many times the measured ones, above all on diamond, SiC and nitrides. Our DFT code often warns that a k-mesh, which is shifted off Γ, lacks the crystal's symmetry. For 107 bulk crystals with that warning, the HSE06 gaps were within 0.1 eV of VASP's. Its effect on the slabs is untested.", "warnings": ["Nothing tests how far the two crystals would react in time, or whether this interface could be grown. Other faces, endings or oxygen contents can give very different values."], "caution": "Some of these results are doubtful; see the notes after them.", "substrate": {"formula": "CaGa2As2", "space_group": "R-3m", "lattice_lengths_A": [3.976, 3.976, 24.89], "face": "(11-20)", "cells_in_the_ending": 1, "outer_planes_before_relaxing": "CaGa₂As₂, CaGa₂As₂ at 2.0 Å", "on_the_relaxed_bare_face": "each element's outermost atom lies at a depth of 0.0 Å for As, 0.2 Å for Ca and 0.4 Å for Ga", "hse06_gap_eV": 0.4, "r2scan_rvv10_gap_without_spin_orbit_coupling_eV": 0.18, "spin_orbit_coupling_included": true, "bare_ionisation_energy_eV": 3.32, "bare_electron_affinity_eV": 2.92}, "film": {"formula": "YB6", "space_group": "Pm-3m", "lattice_lengths_A": [4.086, 4.086, 4.086], "face": "(110)", "cells_in_the_ending": 1, "outer_planes_before_relaxing": "B₂, B₂ at 1.1 Å, YB₂ at 2.0 Å, B₂ at 2.9 Å", "on_the_relaxed_bare_face": "each element's outermost atom lies at a depth of 0.0 Å for B and 1.6 Å for Y", "note": "The lattice lengths are the unstrained crystal's, and the bare levels the strained film's.", "bare_work_function_eV": 5.47}, "fit": "5 cells of YB₆(110) on 2 of CaGa₂As₂(11-20), with [1-11] along [1-100], in 114.3 Å² and 260 atoms; the film is strained by −0.5% and −2.7% in the plane and +1.4% along its normal", "values": {"electron_barrier_eV": 0.87, "hole_barrier_eV": -0.47, "work_of_separation_J_per_m2": 1.72, "shortest_distance_across_A": 2.05, "interface_dipole_eV": 1.68}, "standard_errors": {"electron_barrier_eV": 0.47, "hole_barrier_eV": 0.47, "interface_dipole_eV": 0.47}, "definitions": {"electron_barrier_eV": "The substrate's conduction edge less the Fermi level.", "hole_barrier_eV": "The Fermi level less the substrate's valence edge.", "work_of_separation_J_per_m2": "The energy to part the interface into two relaxed slabs, with the film still strained.", "shortest_distance_across_A": "The shortest distance between an atom of the substrate and one of the film.", "interface_dipole_eV": "How far joining raises the film's levels against the substrate's, from where a common vacuum level puts them.", "standard_errors": "Rough allowances for tied endings, a field in a slab, charge in r²SCAN's bands or a semimetal's gap on the k-mesh. They aren't statistical, and leave out the method's own error."}, "search": ["the learned potential PET-MAD, with D3's dispersion, relaxed 32 placings of 2 pairs of endings, and has a work of separation of 1.69 J/m² for this one", "CaGa₂As₂ ends, before relaxing and in one cell of its face, in CaGa₂As₂, CaGa₂As₂ at 2.0 Å", "YB₆ ends, before relaxing and in one cell of its face, in B₂, B₂ at 1.1 Å, YB₂ at 2.0 Å, B₂ at 2.9 Å"], "other_endings": ["in the same DFT with YB₆ ending in YB₂, B₂ at 0.9 Å, B₂ at 2.0 Å, YB₂ at 2.9 Å, which ranks 0.50 J/m² behind: electron barrier 0.90 eV, hole barrier −0.50 eV, dipole −0.31 eV and work of separation 1.26 J/m², with a bare work function of 3.51 eV for YB₆ and B–As nearest across (its joined cell's furthest atom, of B, moved 0.41 Å; less sure, for charge in r²SCAN's own bands and a negative barrier)"], "bonding": "shortest distance across 2.05 Å (B–As, the film's atom first); contacts within 1.17 times their covalent radii and 0.7 Å of both atoms' shortest: B–As 4.4 per nm² at 2.05–2.29 Å, B–Ga 4.4 per nm² at 2.11–2.27 Å, B–Ca 6.1 per nm² at 2.69–3.02 Å", "structure": {"cell_A": [[6.887, 0.0, 0.0], [-2.296, 16.593, 0.0], [0.0, 0.0, 48.0]], "symbols": "Ca Ga Ga As As Ca Ga Ga As As Ca Ga Ga As As Ca Ga Ga As As Ca Ga Ga As As Ca Ga Ga As As Ca Ga Ga As As Ca Ga Ga As As Ca Ga Ga As As Ca Ga Ga As As Ca Ga Ga As As Ca Ga Ga As As Ca Ga Ga As As Ca Ga Ga As As Ca Ga Ga As As Ca Ga Ga As As Ca Ga Ga As As Ca Ga Ga As As Ca Ga Ga As As Ca Ga Ga As As Ca Ga Ga As As Ca Ga Ga As As Ca Ga Ga As As Ca Ga Ga As As Y B B B B B B Y B B B B B B Y B B B B B B Y B B B B B B Y B B B B B B Y B B B B B B Y B B B B B B Y B B B B B B Y B B B B B B Y B B B B B B Y B B B B B B Y B B B B B B Y B B B B B B Y B B B B B B Y B B B B B B Y B B B B B B Y B B B B B B Y B B B B B B Y B B B B B B Y B B B B B B", "substrate_atoms": 120, "positions_from_the_learned_potential_A": [[5.74, 8.3, 7.11], [1.52, 5.3, 7.35], [0.77, 2.98, 7.37], [5.64, 1.87, 6.9], [3.53, 6.44, 6.89], [2.29, 8.3, 8.89], [4.53, 5.37, 8.92], [4.65, 2.93, 8.92], [2.31, 1.91, 9.0], [-0.0, 6.39, 8.98], [5.74, 8.29, 11.0], [1.18, 5.38, 11.0], [1.11, 2.93, 11.0], [5.72, 1.9, 10.99], [3.46, 6.39, 10.99], [2.3, 8.3, 12.97], [4.59, 5.36, 12.97], [4.59, 2.94, 12.97], [2.3, 1.92, 12.97], [0.0, 6.38, 12.97], [-1.15, 8.3, 14.95], [1.15, 5.36, 14.95], [1.15, 2.94, 14.95], [5.74, 1.92, 14.95], [3.44, 6.38, 14.95], [2.3, 8.3, 16.94], [4.59, 5.36, 16.94], [4.59, 2.94, 16.94], [2.3, 1.92, 16.94], [0.0, 6.38, 16.94], [-1.15, 8.3, 18.93], [1.15, 5.36, 18.93], [1.15, 2.94, 18.93], [5.74, 1.92, 18.93], [3.44, 6.38, 18.93], [2.3, 8.3, 20.92], [4.59, 5.36, 20.92], [4.59, 2.94, 20.92], [2.3, 1.92, 20.92], [0.0, 6.38, 20.92], [-1.15, 8.3, 22.91], [1.15, 5.36, 22.91], [1.15, 2.94, 22.91], [5.74, 1.92, 22.91], [3.44, 6.38, 22.91], [2.31, 8.28, 25.0], [4.6, 5.37, 24.92], [4.6, 2.94, 24.88], [2.31, 1.91, 24.84], [0.03, 6.36, 24.85], [-1.04, 8.05, 26.96], [1.22, 5.29, 26.83], [1.21, 2.89, 26.9], [5.75, 1.91, 26.82], [3.48, 6.36, 26.89], [6.75, 0.06, 28.92], [4.57, 5.34, 28.92], [4.8, 2.8, 29.01], [2.32, 1.87, 28.85], [0.22, 6.17, 28.87], [3.44, 0.0, 7.11], [3.82, 13.6, 7.35], [3.07, 11.28, 7.37], [1.05, 10.16, 6.9], [-1.06, 14.74, 6.89], [4.59, 16.59, 8.89], [-0.06, 13.67, 8.92], [0.06, 11.23, 8.92], [4.6, 10.2, 9.0], [2.29, 14.68, 8.98], [1.15, 16.59, 11.0], [3.48, 13.67, 11.0], [3.4, 11.22, 11.0], [1.13, 10.2, 10.99], [-1.13, 14.69, 10.99], [-2.3, 16.59, 12.97], [0.0, 13.66, 12.97], [0.0, 11.23, 12.97], [4.59, 10.21, 12.97], [2.3, 14.68, 12.97], [1.15, 16.59, 14.95], [3.44, 13.66, 14.95], [3.44, 11.23, 14.95], [1.15, 10.21, 14.95], [-1.15, 14.68, 14.95], [-2.3, 16.59, 16.94], [-0.0, 13.66, 16.94], [0.0, 11.23, 16.94], [4.59, 10.21, 16.94], [2.3, 14.68, 16.94], [1.15, 16.59, 18.93], [3.44, 13.66, 18.93], [3.44, 11.23, 18.93], [1.15, 10.21, 18.93], [-1.15, 14.68, 18.93], [-2.3, 16.59, 20.92], [-0.0, 13.66, 20.92], [0.0, 11.23, 20.92], [4.59, 10.21, 20.92], [2.3, 14.68, 20.92], [1.15, 16.59, 22.91], [3.44, 13.66, 22.91], [3.44, 11.23, 22.91], [1.15, 10.21, 22.91], [-1.15, 14.68, 22.91], [0.0, 0.03, 24.88], [0.01, 13.64, 24.87], [-0.07, 11.21, 24.9], [4.53, 10.24, 24.94], [2.28, 14.7, 24.88], [3.42, 0.11, 26.87], [3.46, 13.69, 26.83], [3.27, 11.27, 26.95], [1.04, 10.28, 26.92], [-1.17, 14.7, 26.89], [1.66, 8.68, 29.83], [-0.06, 13.72, 28.81], [-0.3, 10.88, 28.93], [4.44, 9.92, 28.58], [2.15, 14.73, 28.77], [3.66, 2.1, 40.81], [0.96, 3.11, 41.11], [6.37, 1.07, 41.11], [6.37, 2.62, 40.53], [0.96, 1.57, 40.52], [5.54, 3.24, 39.24], [1.8, 0.95, 39.24], [5.98, 0.44, 38.46], [5.51, 4.74, 38.33], [4.12, 2.76, 38.33], [1.81, 0.94, 37.49], [5.53, 3.25, 37.49], [0.93, 1.6, 36.31], [6.41, 2.59, 36.31], [3.65, 2.13, 35.29], [0.92, 3.09, 35.44], [6.4, 1.11, 35.44], [6.39, 2.61, 34.58], [0.91, 1.6, 34.58], [5.49, 3.27, 33.41], [1.77, 0.96, 33.38], [5.91, 0.52, 32.51], [5.5, 4.75, 32.51], [4.06, 2.81, 32.54], [1.75, 1.06, 31.64], [5.47, 3.24, 31.65], [0.98, 1.94, 30.44], [6.36, 2.49, 30.48], [5.95, 5.42, 40.81], [3.26, 6.43, 41.11], [1.78, 4.39, 41.11], [1.78, 5.93, 40.53], [3.26, 4.89, 40.52], [0.95, 6.56, 39.24], [4.09, 4.26, 39.24], [1.39, 3.76, 38.46], [0.92, 8.06, 38.33], [-0.47, 6.08, 38.33], [4.11, 4.26, 37.49], [0.94, 6.57, 37.49], [3.22, 4.92, 36.31], [1.81, 5.91, 36.31], [5.98, 5.41, 35.32], [3.22, 6.41, 35.46], [1.83, 4.42, 35.45], [1.83, 5.9, 34.59], [3.23, 4.92, 34.6], [0.96, 6.53, 33.41], [4.11, 4.28, 33.42], [1.32, 3.81, 32.37], [0.99, 8.01, 32.56], [-0.45, 6.06, 32.55], [4.04, 4.34, 31.67], [0.96, 6.51, 31.67], [3.12, 5.08, 30.5], [1.66, 5.75, 30.36], [3.66, 12.06, 40.81], [0.96, 13.07, 41.11], [-0.51, 11.03, 41.11], [-0.52, 12.57, 40.53], [0.96, 11.52, 40.52], [-1.35, 13.2, 39.24], [1.8, 10.9, 39.24], [-0.9, 10.4, 38.46], [-1.37, 14.7, 38.33], [4.12, 12.72, 38.33], [1.81, 10.89, 37.49], [-1.36, 13.2, 37.49], [0.93, 11.55, 36.31], [-0.48, 12.55, 36.31], [3.69, 12.1, 35.31], [0.93, 13.04, 35.44], [-0.47, 11.06, 35.45], [-0.47, 12.56, 34.57], [0.94, 11.54, 34.58], [-1.34, 13.22, 33.37], [1.84, 10.86, 33.43], [-0.96, 10.49, 32.55], [-1.38, 14.72, 32.47], [4.15, 12.7, 32.51], [1.82, 10.83, 31.68], [-1.35, 13.21, 31.6], [0.77, 11.42, 30.63], [-0.32, 12.55, 30.49], [1.36, 8.74, 40.81], [-1.33, 9.75, 41.11], [4.08, 7.71, 41.11], [4.08, 9.25, 40.53], [5.55, 8.21, 40.52], [3.24, 9.88, 39.24], [-0.5, 7.58, 39.24], [3.69, 7.08, 38.46], [3.22, 11.38, 38.33], [1.82, 9.4, 38.33], [-0.49, 7.58, 37.49], [3.23, 9.89, 37.49], [5.52, 8.24, 36.31], [4.11, 9.23, 36.31], [1.41, 8.75, 35.35], [5.52, 9.72, 35.46], [4.13, 7.74, 35.45], [4.14, 9.23, 34.59], [5.55, 8.23, 34.59], [3.26, 9.89, 33.42], [-0.42, 7.55, 33.44], [3.73, 7.04, 32.61], [3.22, 11.37, 32.54], [1.88, 9.35, 32.58], [-0.44, 7.55, 31.7], [3.27, 9.88, 31.68], [5.42, 8.35, 30.84], [4.27, 9.29, 30.53], [-0.94, 15.37, 40.81], [3.26, 16.38, 41.11], [1.78, 14.35, 41.11], [1.78, 15.89, 40.53], [3.26, 14.84, 40.52], [0.95, 16.51, 39.24], [4.09, 14.22, 39.24], [1.39, 13.72, 38.46], [3.22, 1.42, 38.33], [-0.47, 16.04, 38.33], [4.11, 14.21, 37.49], [0.94, 16.52, 37.49], [3.22, 14.87, 36.31], [1.81, 15.87, 36.31], [-0.92, 15.41, 35.25], [3.21, 16.36, 35.43], [1.82, 14.38, 35.43], [1.8, 15.87, 34.55], [3.22, 14.87, 34.55], [0.89, 16.55, 33.36], [4.13, 14.2, 33.37], [1.4, 13.63, 32.44], [3.17, 1.48, 32.54], [-0.52, 16.09, 32.45], [4.12, 14.16, 31.61], [3.15, 0.06, 31.57], [3.07, 14.87, 30.63], [1.93, 15.88, 30.66]], "relaxed_positions_A": [[5.74, 8.3, 7.11], [1.52, 5.3, 7.35], [0.77, 2.98, 7.37], [5.64, 1.87, 6.9], [3.53, 6.44, 6.89], [2.29, 8.3, 8.89], [4.53, 5.37, 8.92], [4.65, 2.93, 8.92], [2.31, 1.91, 9.0], [-0.0, 6.39, 8.98], [5.74, 8.29, 11.0], [1.18, 5.38, 11.0], [1.11, 2.93, 11.0], [5.72, 1.9, 10.99], [3.46, 6.39, 10.99], [2.3, 8.3, 12.97], [4.59, 5.36, 12.97], [4.59, 2.94, 12.97], [2.3, 1.92, 12.97], [0.0, 6.38, 12.97], [-1.15, 8.3, 14.95], [1.15, 5.36, 14.95], [1.15, 2.94, 14.95], [5.74, 1.92, 14.95], [3.44, 6.38, 14.95], [2.3, 8.3, 16.94], [4.59, 5.36, 16.94], [4.59, 2.94, 16.94], [2.3, 1.92, 16.94], [0.0, 6.38, 16.94], [-1.15, 8.3, 18.93], [1.15, 5.36, 18.93], [1.15, 2.94, 18.93], [5.74, 1.92, 18.93], [3.44, 6.38, 18.93], [2.3, 8.3, 20.92], [4.59, 5.36, 20.92], [4.59, 2.94, 20.92], [2.3, 1.92, 20.92], [0.0, 6.38, 20.92], [-1.15, 8.3, 22.91], [1.15, 5.36, 22.91], [1.15, 2.94, 22.91], [5.74, 1.92, 22.91], [3.44, 6.38, 22.91], [2.32, 8.29, 24.99], [4.6, 5.37, 24.93], [4.59, 2.94, 24.88], [2.3, 1.91, 24.85], [0.04, 6.36, 24.86], [-1.04, 8.07, 26.93], [1.23, 5.31, 26.82], [1.19, 2.9, 26.9], [5.74, 1.95, 26.86], [3.5, 6.35, 26.92], [6.78, 0.0, 28.94], [4.58, 5.41, 28.98], [4.75, 2.77, 29.06], [2.31, 1.86, 28.85], [0.22, 6.16, 28.9], [3.44, 0.0, 7.11], [3.82, 13.6, 7.35], [3.07, 11.28, 7.37], [1.05, 10.16, 6.9], [-1.06, 14.74, 6.89], [4.59, 16.59, 8.89], [-0.06, 13.67, 8.92], [0.06, 11.23, 8.92], [4.6, 10.2, 9.0], [2.29, 14.68, 8.98], [1.15, 16.59, 11.0], [3.48, 13.67, 11.0], [3.4, 11.22, 11.0], [1.13, 10.2, 10.99], [-1.13, 14.69, 10.99], [-2.3, 16.59, 12.97], [0.0, 13.66, 12.97], [0.0, 11.23, 12.97], [4.59, 10.21, 12.97], [2.3, 14.68, 12.97], [1.15, 16.59, 14.95], [3.44, 13.66, 14.95], [3.44, 11.23, 14.95], [1.15, 10.21, 14.95], [-1.15, 14.68, 14.95], [-2.3, 16.59, 16.94], [0.0, 13.66, 16.94], [0.0, 11.23, 16.94], [4.59, 10.21, 16.94], [2.3, 14.68, 16.94], [1.15, 16.59, 18.93], [3.44, 13.66, 18.93], [3.44, 11.23, 18.93], [1.15, 10.21, 18.93], [-1.15, 14.68, 18.93], [-2.3, 16.59, 20.92], [0.0, 13.66, 20.92], [0.0, 11.23, 20.92], [4.59, 10.21, 20.92], [2.3, 14.68, 20.92], [1.15, 16.59, 22.91], [3.44, 13.66, 22.91], [3.44, 11.23, 22.91], [1.15, 10.21, 22.91], [-1.15, 14.68, 22.91], [-0.01, 0.05, 24.88], [0.02, 13.65, 24.87], [-0.06, 11.22, 24.89], [4.55, 10.22, 24.92], [2.3, 14.7, 24.88], [3.43, 0.09, 26.87], [3.5, 13.66, 26.8], [3.34, 11.24, 26.94], [1.05, 10.33, 26.94], [-1.16, 14.73, 26.87], [1.59, 8.72, 29.89], [0.01, 13.61, 28.68], [-0.29, 11.04, 28.89], [4.51, 9.91, 28.64], [2.19, 14.69, 28.75], [3.66, 2.08, 40.91], [0.96, 3.09, 41.21], [6.38, 1.06, 41.21], [6.37, 2.6, 40.62], [0.96, 1.55, 40.62], [5.54, 3.22, 39.34], [1.8, 0.93, 39.33], [5.99, 0.43, 38.56], [5.51, 4.73, 38.43], [4.12, 2.74, 38.43], [1.81, 0.92, 37.59], [5.53, 3.23, 37.59], [0.93, 1.58, 36.41], [6.41, 2.58, 36.4], [3.66, 2.11, 35.6], [0.92, 3.07, 35.52], [6.4, 1.09, 35.54], [6.39, 2.58, 34.67], [0.9, 1.57, 34.66], [5.48, 3.24, 33.49], [1.76, 0.92, 33.45], [5.88, 0.47, 32.59], [5.51, 4.7, 32.57], [4.05, 2.79, 32.62], [1.75, 1.06, 31.69], [5.47, 3.17, 31.73], [0.99, 1.94, 30.45], [6.35, 2.46, 30.53], [5.95, 5.4, 40.91], [3.26, 6.41, 41.21], [1.78, 4.37, 41.21], [1.78, 5.92, 40.62], [3.26, 4.87, 40.62], [0.95, 6.54, 39.34], [4.09, 4.25, 39.33], [1.39, 3.75, 38.56], [0.92, 8.04, 38.43], [-0.47, 6.06, 38.43], [4.11, 4.24, 37.59], [0.94, 6.55, 37.59], [3.23, 4.9, 36.41], [1.82, 5.9, 36.4], [5.97, 5.39, 35.55], [3.23, 6.39, 35.55], [1.83, 4.4, 35.54], [1.84, 5.88, 34.67], [3.24, 4.91, 34.68], [0.96, 6.5, 33.48], [4.11, 4.26, 33.49], [1.31, 3.76, 32.39], [0.98, 7.98, 32.61], [-0.45, 6.02, 32.62], [4.04, 4.3, 31.73], [0.95, 6.47, 31.72], [3.12, 5.04, 30.55], [1.64, 5.72, 30.39], [3.66, 12.04, 40.91], [0.96, 13.05, 41.21], [-0.51, 11.01, 41.21], [-0.51, 12.56, 40.62], [0.96, 11.51, 40.62], [-1.34, 13.18, 39.34], [1.8, 10.89, 39.33], [-0.9, 10.38, 38.56], [-1.37, 14.68, 38.43], [4.12, 12.7, 38.43], [1.81, 10.88, 37.59], [-1.36, 13.19, 37.59], [0.93, 11.54, 36.41], [-0.48, 12.53, 36.4], [3.66, 12.02, 35.51], [0.93, 13.02, 35.53], [-0.48, 11.05, 35.54], [-0.47, 12.54, 34.64], [0.94, 11.52, 34.67], [-1.34, 13.2, 33.42], [1.84, 10.83, 33.52], [-0.97, 10.45, 32.65], [-1.41, 14.71, 32.51], [4.14, 12.67, 32.55], [1.78, 10.79, 31.76], [-1.33, 13.21, 31.64], [0.77, 11.4, 30.68], [-0.25, 12.59, 30.54], [1.36, 8.72, 40.91], [-1.33, 9.73, 41.21], [4.08, 7.69, 41.21], [4.08, 9.24, 40.62], [5.56, 8.19, 40.62], [3.25, 9.86, 39.34], [-0.5, 7.57, 39.33], [3.69, 7.06, 38.56], [3.22, 11.36, 38.43], [1.82, 9.38, 38.43], [-0.48, 7.56, 37.59], [3.23, 9.87, 37.59], [5.52, 8.22, 36.41], [4.11, 9.21, 36.4], [1.38, 8.72, 35.58], [5.53, 9.7, 35.54], [4.13, 7.72, 35.54], [4.15, 9.2, 34.66], [5.56, 8.21, 34.68], [3.26, 9.86, 33.49], [-0.43, 7.52, 33.5], [3.75, 7.01, 32.61], [3.21, 11.35, 32.6], [1.87, 9.32, 32.65], [-0.46, 7.52, 31.76], [3.25, 9.85, 31.74], [5.4, 8.31, 30.85], [4.23, 9.27, 30.56], [-0.93, 15.36, 40.91], [3.26, 16.37, 41.21], [1.78, 14.33, 41.21], [1.78, 15.87, 40.62], [3.26, 14.83, 40.62], [0.95, 16.5, 39.34], [4.09, 14.2, 39.33], [1.39, 13.7, 38.56], [3.22, 1.41, 38.43], [-0.47, 16.02, 38.43], [4.11, 14.2, 37.59], [0.94, 16.51, 37.59], [3.23, 14.86, 36.41], [1.82, 15.85, 36.4], [-0.92, 15.33, 35.53], [3.2, 16.35, 35.51], [1.82, 14.36, 35.52], [1.79, 15.84, 34.63], [3.22, 14.84, 34.63], [0.87, 16.52, 33.42], [4.12, 14.18, 33.43], [1.41, 13.53, 32.45], [3.16, 1.45, 32.61], [-0.54, 16.07, 32.5], [4.12, 14.13, 31.64], [3.15, 0.04, 31.63], [3.07, 14.85, 30.64], [1.92, 15.85, 30.71]], "largest_force_eV_per_A": 0.061}, "notes_on_the_results": {"warnings": ["The Fermi level has reached r²SCAN's own valence band, whose carriers hold it back, so the barriers are less sure. The edges are read just behind the relaxed atoms.", "A negative barrier's size isn't reliable, since the edges were corrected after the charge had settled, and the k-mesh misses the band's extremum. It means that there is little or no barrier, and that the other is about the gap.", "The joined cell has rearranged, moving an atom of Ca in CaGa₂As₂ by 1.3 Å, and another search could end elsewhere."]}, "run_times": ["structure search with the learned potential PET-MAD and D3 (260 atoms): 675 s on 16 vCPUs (AMD EPYC).", "r²SCAN+rVV10 potentials and edges of a bulk crystal in our DFT code (5 atoms): 6 s on 16 vCPUs (AMD EPYC).", "HSE06 band edges of a bulk crystal in our DFT code (5 atoms): 18 s on 16 vCPUs (AMD EPYC).", "r²SCAN+rVV10 relaxation of a slab in our DFT code, 5 runs (120 to 260 atoms): 406 to 3,123 s each on 16 vCPUs (Intel Xeon).", "r²SCAN+rVV10 single point of a slab in our DFT code, 2 runs (260 atoms): 311 to 343 s each on 60 vCPUs (AMD EPYC).", "r²SCAN+rVV10 single point of a slab in our DFT code, 3 runs (120 to 140 atoms): 126 to 311 s each on 16 vCPUs (Intel Xeon)."]}